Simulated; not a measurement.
{"material": "R-3 MnTiO₃(01-12) on Pbca HfO₂(011)", "family": "junctions of semiconductors and insulators", "design": {"substrate": "HfO2 Pbca", "film": "MnTiO3", "fit": 1}, "method": "One abrupt interface between two stoichiometric slabs in vacuum, at 0 K, with the film strained to the substrate. Indices are on the axes of each space group's standard setting. Each crystal was relaxed beforehand in r²SCAN+rVV10 in VASP. The learned potential PET-MAD ranked its faces and endings, and with D3 chose the arrangement, and but for magnetic metals and some other magnets set the film's thinning and inner displacements and each slab's far face, which DFT holds as they are. r²SCAN+rVV10 in our DFT code (PAW, 480 eV, dipole correction) relaxed up to 6 Å on each side of the interface, and the same atoms of each slab alone, for up to three pairs of endings. The values are those of the pair with the highest work of separation less the cost of its two cuts, which is the potential's less what the bare slabs gain in DFT. Band edges are those of the unstrained bulk crystals in HSE06, plus any spin–orbit shift from r²SCAN in VASP, lined up by the atoms' potentials in each slab's middle, and followed to the interface along any field there.", "check_against_measurements": {"summary": "The valence offsets were compared with published measurements on 103 pairs, whatever face was measured, and the conduction offsets on 40, many of them derived from measured gaps. They were 0.91 and 0.93 eV off (root mean square). Half of the valence offsets were within 0.38 eV, but 19 missed by over 1 eV, and the worst by 3.9 eV. Sorted afterwards, those with a face that is said to be made neutral by a partly filled plane, or with a warning of a field, did no better than predicting no change, and those with a gap of over 6 eV were about 1.2 eV off. The work and the dipole are unchecked. About a fifth of the library was added after this comparison: most of its magnets, ordered alloys and semimetals, every crystal of over 24 atoms, and those with Pr, Nd or a noble gas.", "properties": {"valence offset": {"bar": "missed, with a mean error in a change of 0.92 eV, against a bar of 0.35 and 1.76 for predicting no change", "least_change_taken_as_resolved": "0.95 eV"}, "conduction offset": {"bar": "missed, with a mean error in a change of 0.70 eV, against a bar of 0.35 and 1.42 for predicting no change", "least_change_taken_as_resolved": "0.95 eV"}}}, "known_limit": "Our DFT code often warns that a k-mesh, which is shifted off Γ, lacks the crystal's symmetry. For 107 bulk crystals with that warning, the HSE06 gaps were within 0.1 eV of VASP's. Its effect on the slabs is untested.", "warnings": ["HSE06 can miss a magnet's gap by over 1 eV. It makes those of iron(III)'s and chromium(III)'s oxides too wide, and those of manganese(II)'s compounds too narrow.", "Nothing tests how far the two crystals would react in time, or whether this interface could be grown. Other faces, endings or oxygen contents can give very different values."], "substrate": {"formula": "HfO2", "space_group": "Pbca", "lattice_lengths_A": [5.037, 9.968, 5.214], "face": "(011)", "cells_in_the_ending": 1, "outer_planes_before_relaxing": "HfO, HfO₂ at 0.4 Å, O₃ at 0.8 Å, HfO at 1.2 Å", "on_the_relaxed_bare_face": "each element's outermost atom lies at a depth of 0.0 Å for O and 0.7 Å for Hf", "hse06_gap_eV": 6.01, "r2scan_rvv10_gap_without_spin_orbit_coupling_eV": 4.88, "spin_orbit_coupling_included": true, "bare_ionisation_energy_eV": 7.66, "bare_electron_affinity_eV": 1.66}, "film": {"formula": "MnTiO3", "space_group": "R-3", "lattice_lengths_A": [5.113, 5.113, 14.144], "face": "(01-12)", "cells_in_the_ending": 1, "outer_planes_before_relaxing": "O₂, MnTi at 0.4 Å, O₂ at 1.2 Å, MnTiO at 2.1 Å", "on_the_relaxed_bare_face": "each element's outermost atom lies at a depth of 0.0 Å for O, 0.4 Å for Mn and 0.6 Å for Ti", "space_group_note": "The group is that without the spins. The cell was relaxed in a magnetic order of lower symmetry.", "note": "The lattice lengths are the unstrained crystal's, and the bare levels the strained film's.", "hse06_gap_eV": 3.36, "r2scan_rvv10_gap_without_spin_orbit_coupling_eV": 1.86, "spin_orbit_coupling_included": false, "bare_ionisation_energy_eV": 6.0, "bare_electron_affinity_eV": 2.65}, "fit": "2 cells of MnTiO₃(01-12) on 1 of HfO₂(011), with [2-1-10] along [100], in 56.7 Å² and 196 atoms; the film is strained by +1.1% and −1.5% in the plane and +0.4% along its normal", "values": {"valence_offset_eV": 1.43, "conduction_offset_eV": -1.22, "work_of_separation_J_per_m2": 1.93, "shortest_distance_across_A": 1.9, "interface_dipole_eV": -0.23, "alignment": "straddling (type I), with the lower conduction edge in MnTiO₃ and the higher valence edge in MnTiO₃"}, "standard_errors": {}, "definitions": {"valence_offset_eV": "The film's valence edge less the substrate's.", "conduction_offset_eV": "The film's conduction edge less the substrate's.", "work_of_separation_J_per_m2": "The energy to part the interface into two relaxed slabs, with the film still strained.", "shortest_distance_across_A": "The shortest distance between an atom of the substrate and one of the film.", "interface_dipole_eV": "How far joining raises the film's levels against the substrate's, from where a common vacuum level puts them."}, "search": ["the learned potential PET-MAD, with D3's dispersion, relaxed 32 placings, and has a work of separation of 2.13 J/m² for this one", "HfO₂ ends, before relaxing and in one cell of its face, in HfO, HfO₂ at 0.4 Å, O₃ at 0.8 Å, HfO at 1.2 Å", "MnTiO₃ ends, before relaxing and in one cell of its face, in O₂, MnTi at 0.4 Å, O₂ at 1.2 Å, MnTiO at 2.1 Å", "the potential has no spin, and was given Mg in place of Mn"], "other_endings": [], "bonding": "shortest distance across 1.90 Å (Ti–O, the film's atom first); contacts within 1.17 times their covalent radii and 0.7 Å of both atoms' shortest: Ti–O 3.5 per nm² at 1.90–1.93 Å, O–Hf 7.1 per nm² at 2.03–2.33 Å, Mn–O 5.3 per nm² at 2.04–2.36 Å", "magnetism": ["bulk MnTiO₃ is antiferromagnetic, with 4.4 µB on Mn, which came lowest from 8 collinear starts in VASP's r²SCAN before it was relaxed, though another nearly ties with it; longer and non-collinear orders weren't tried, and the real crystal's may differ", "in our DFT code's spheres, which differ from VASP's, its magnetic atoms nearest the interface have 3.9 µB on Mn, against 3.9 µB on Mn at the bare face; inside the slab they have 4.0 µB on Mn", "MnTiO₃'s cells are counted as magnetic ones, and its slab's moments needn't cancel", "with spins started as in the bulk, the joined cell has 0.0 µB, and its parts 0.0"], "moments_of_the_structures_atoms_bohr_magnetons": [0.0, -0.0, 0.0, 0.0, -0.0, -0.0, -0.0, -0.0, -0.0, 0.0, -0.0, 0.0, 0.0, -0.0, 0.0, -0.0, -0.0, -0.0, -0.0, -0.0, -0.0, 0.0, -0.0, 0.0, 0.0, -0.0, 0.0, -0.0, -0.0, -0.0, -0.0, -0.0, -0.0, 0.0, -0.0, 0.0, 0.0, -0.0, 0.0, -0.0, -0.0, -0.0, -0.0, -0.0, -0.0, 0.0, -0.0, 0.0, 0.0, -0.0, 0.0, -0.0, -0.0, -0.0, 0.0, 0.0, 0.0, 0.0, 0.0, 0.0, 0.0, 0.0, 0.0, 0.0, 0.0, 0.0, 0.0, 0.0, 0.0, 0.0, 0.0, 0.0, 0.0, 0.0, 0.0, 0.0, 0.0, 0.0, 0.0, 0.0, 0.0, 0.0, 0.0, 0.0, 0.01, 0.0, 0.0, 0.01, 0.03, -0.0, 0.03, 0.04, 0.0, 0.0, 0.0, -0.0, 0.01, -0.01, -3.88, -0.08, 0.01, 0.01, -0.02, 3.96, 0.0, -0.01, 0.0, 0.0, -3.92, -0.03, 0.0, -0.0, 0.02, 4.02, -0.0, 0.0, -0.0, 0.0, -4.02, -0.03, 0.0, -0.0, 0.02, 4.02, -0.0, 0.0, -0.0, 0.0, -4.03, -0.02, 0.0, -0.01, 0.02, 4.0, -0.0, 0.01, 0.0, 0.01, -3.97, -0.02, -0.0, 0.0, 0.06, 3.94, 0.02, 0.01, 0.01, -0.01, -3.88, -0.08, 0.01, 0.01, -0.02, 3.96, 0.0, -0.01, 0.0, 0.0, -3.92, -0.03, 0.0, -0.0, 0.02, 4.02, -0.0, 0.0, -0.0, 0.0, -4.02, -0.03, 0.0, -0.0, 0.03, 4.02, -0.0, 0.0, -0.01, 0.0, -4.03, -0.02, 0.0, -0.0, 0.01, 3.97, -0.0, 0.0, -0.01, 0.0, -4.05, 0.0, -0.01, -0.01, 0.03, 3.92, 0.03, 0.0], "structure": {"cell_A": [[5.037, 0.0, 0.0], [0.0, 11.249, 0.0], [0.0, 0.0, 50.4]], "symbols": "Hf O Hf O O O O O O Hf O Hf Hf O Hf O O O O O O Hf O Hf Hf O Hf O O O O O O Hf O Hf Hf O Hf O O O O O O Hf O Hf Hf O Hf O O O O O O Hf O Hf Hf O Hf O O O O O O Hf O Hf Hf O Hf O O O O O O Hf O Hf Hf O Hf O O O O O O Hf O Hf O O Mn Ti O O Ti Mn O O O O Mn Ti O O Ti Mn O O O O Mn Ti O O Ti Mn O O O O Mn Ti O O Ti Mn O O O O Mn Ti O O Ti Mn O O O O Mn Ti O O Ti Mn O O O O Mn Ti O O Ti Mn O O O O Mn Ti O O Ti Mn O O O O Mn Ti O O Ti Mn O O O O Mn Ti O O Ti Mn O O", "substrate_atoms": 96, "positions_from_the_learned_potential_A": [[4.28, 10.66, 7.9], [0.53, 0.67, 7.11], [1.38, 4.96, 7.81], [2.39, 6.56, 7.25], [2.56, 3.29, 7.9], [0.1, 3.3, 8.01], [2.68, 9.3, 8.19], [0.12, 8.84, 8.05], [4.64, 5.66, 8.46], [3.68, 7.47, 8.5], [3.07, 0.69, 8.82], [1.3, 1.78, 8.6], [3.85, 3.84, 9.49], [2.06, 5.07, 9.65], [1.35, 9.25, 9.79], [0.37, 11.08, 9.59], [0.03, 7.66, 10.26], [2.56, 7.58, 10.27], [0.06, 2.3, 10.35], [2.56, 2.43, 10.53], [3.1, 10.03, 10.78], [3.75, 0.72, 10.84], [4.47, 5.0, 11.12], [1.21, 6.14, 11.19], [3.83, 8.39, 11.87], [0.64, 9.46, 11.86], [1.23, 2.57, 12.19], [1.88, 4.49, 12.3], [2.51, 0.84, 12.5], [5.02, 0.79, 12.61], [2.51, 6.88, 12.72], [5.02, 6.82, 12.83], [4.37, 3.17, 13.05], [3.75, 5.11, 13.13], [3.18, 9.52, 13.43], [1.29, 10.56, 13.45], [3.75, 1.52, 14.19], [1.86, 2.56, 14.22], [1.29, 6.97, 14.52], [0.66, 8.91, 14.6], [0.01, 5.26, 14.81], [2.53, 5.2, 14.92], [0.01, 0.05, 15.03], [2.53, 11.24, 15.14], [3.18, 7.59, 15.36], [3.81, 9.52, 15.44], [4.37, 2.69, 15.74], [1.23, 3.73, 15.76], [3.81, 5.94, 16.5], [0.66, 6.98, 16.53], [1.23, 0.14, 16.83], [1.86, 2.08, 16.91], [2.51, 9.67, 17.12], [5.02, 9.62, 17.23], [2.51, 4.47, 17.34], [5.02, 4.41, 17.45], [4.37, 0.75, 17.67], [3.75, 2.69, 17.75], [3.18, 7.11, 18.05], [1.29, 8.15, 18.07], [3.75, 10.35, 18.81], [1.86, 0.14, 18.84], [1.29, 4.56, 19.14], [0.66, 6.49, 19.22], [0.01, 2.84, 19.43], [2.53, 2.78, 19.54], [0.01, 8.88, 19.65], [2.54, 8.81, 19.72], [3.17, 5.16, 19.99], [3.8, 7.09, 20.03], [4.43, 0.26, 20.4], [1.24, 1.28, 20.43], [3.81, 3.48, 21.11], [0.63, 4.57, 21.15], [1.25, 9.0, 21.39], [2.01, 10.87, 21.42], [2.5, 7.28, 21.68], [5.02, 7.25, 21.84], [2.5, 2.1, 22.01], [0.02, 1.95, 22.22], [4.6, 9.74, 22.53], [3.72, 0.35, 22.5], [3.12, 4.68, 22.64], [1.24, 5.75, 22.69], [3.73, 7.95, 23.38], [1.91, 8.97, 23.37], [1.27, 2.12, 24.0], [0.61, 4.13, 23.91], [4.96, 0.59, 24.55], [2.3, 0.35, 23.9], [4.98, 6.51, 24.29], [2.49, 6.52, 24.21], [3.15, 2.91, 24.83], [3.72, 4.85, 24.55], [4.11, 9.14, 25.03], [1.03, 10.11, 24.74], [1.17, 2.84, 43.29], [2.04, 11.18, 43.2], [2.83, 1.83, 42.88], [0.65, 10.12, 42.79], [4.43, 0.49, 42.33], [3.9, 3.49, 42.18], [3.09, 10.63, 41.47], [0.37, 2.05, 41.46], [1.3, 4.25, 41.08], [2.25, 1.35, 40.98], [3.68, 10.75, 39.72], [4.63, 2.27, 39.58], [0.44, 9.87, 39.25], [2.95, 1.5, 39.29], [1.98, 2.94, 38.59], [1.42, 0.29, 38.49], [0.45, 1.71, 37.75], [2.96, 10.22, 37.74], [3.82, 0.92, 37.49], [4.8, 3.75, 37.29], [1.11, 1.84, 36.02], [2.1, 10.31, 35.82], [2.96, 1.0, 35.57], [0.43, 3.89, 35.56], [4.5, 10.94, 34.82], [3.94, 2.66, 34.72], [2.97, 4.09, 33.98], [0.44, 1.35, 33.97], [1.3, 3.29, 33.73], [2.29, 0.5, 33.52], [3.63, 4.22, 32.26], [4.62, 1.44, 32.05], [0.44, 3.38, 31.8], [2.95, 0.64, 31.79], [1.96, 2.05, 31.11], [1.39, 10.69, 31.01], [0.41, 0.85, 30.3], [2.92, 3.72, 30.3], [3.78, 0.06, 30.02], [4.72, 2.9, 29.9], [1.08, 1.07, 28.6], [2.03, 3.73, 28.45], [2.82, 0.14, 28.2], [0.32, 3.01, 28.19], [4.51, 10.12, 27.51], [3.82, 1.76, 27.45], [2.78, 3.13, 26.7], [0.27, 0.62, 26.77], [1.13, 2.38, 26.26], [2.0, 10.8, 26.36], [1.17, 8.46, 43.29], [2.04, 5.55, 43.2], [2.83, 7.46, 42.88], [0.65, 4.49, 42.79], [4.43, 6.11, 42.33], [3.9, 9.11, 42.18], [3.09, 5.0, 41.47], [0.37, 7.67, 41.46], [1.3, 9.88, 41.08], [2.25, 6.98, 40.98], [3.68, 5.13, 39.72], [4.63, 7.9, 39.58], [0.44, 4.25, 39.25], [2.95, 7.12, 39.29], [1.98, 8.56, 38.59], [1.42, 5.91, 38.49], [0.45, 7.34, 37.75], [2.96, 4.6, 37.74], [3.82, 6.54, 37.49], [4.8, 9.37, 37.29], [1.11, 7.47, 36.02], [2.1, 4.68, 35.82], [2.96, 6.63, 35.57], [0.43, 9.51, 35.56], [4.5, 5.31, 34.82], [3.94, 8.29, 34.72], [2.97, 9.71, 33.98], [0.44, 6.97, 33.97], [1.3, 8.92, 33.73], [2.29, 6.13, 33.52], [3.63, 9.85, 32.26], [4.62, 7.06, 32.05], [0.44, 9.0, 31.8], [2.95, 6.26, 31.79], [1.99, 7.68, 31.1], [1.42, 5.07, 30.98], [0.46, 6.49, 30.22], [3.0, 9.31, 30.33], [3.84, 5.69, 29.93], [4.82, 8.47, 29.85], [1.22, 6.72, 28.52], [2.16, 9.38, 28.53], [3.1, 5.78, 28.02], [0.55, 8.57, 28.16], [4.48, 4.3, 27.26], [3.97, 7.51, 27.29], [3.17, 9.03, 26.68], [1.22, 6.5, 25.79], [1.43, 8.37, 26.21], [2.44, 5.05, 26.22]], "relaxed_positions_A": [[4.28, 10.66, 7.9], [0.53, 0.67, 7.11], [1.38, 4.96, 7.81], [2.39, 6.56, 7.25], [2.56, 3.29, 7.9], [0.1, 3.3, 8.01], [2.68, 9.3, 8.19], [0.12, 8.84, 8.05], [4.64, 5.66, 8.46], [3.68, 7.47, 8.5], [3.07, 0.69, 8.82], [1.3, 1.78, 8.6], [3.85, 3.84, 9.49], [2.06, 5.07, 9.65], [1.35, 9.25, 9.79], [0.37, 11.08, 9.59], [0.03, 7.66, 10.26], [2.56, 7.58, 10.27], [0.06, 2.3, 10.35], [2.56, 2.43, 10.53], [3.1, 10.03, 10.78], [3.75, 0.72, 10.84], [4.47, 5.0, 11.12], [1.21, 6.14, 11.19], [3.83, 8.39, 11.87], [0.64, 9.46, 11.86], [1.23, 2.57, 12.19], [1.88, 4.49, 12.3], [2.51, 0.84, 12.5], [5.02, 0.79, 12.61], [2.51, 6.88, 12.72], [5.02, 6.82, 12.83], [4.37, 3.17, 13.05], [3.75, 5.11, 13.13], [3.18, 9.52, 13.43], [1.29, 10.56, 13.45], [3.75, 1.52, 14.19], [1.86, 2.56, 14.22], [1.29, 6.97, 14.52], [0.66, 8.91, 14.6], [0.01, 5.26, 14.81], [2.53, 5.2, 14.92], [0.01, 0.05, 15.03], [2.53, 11.24, 15.14], [3.18, 7.59, 15.36], [3.81, 9.52, 15.44], [4.37, 2.69, 15.74], [1.23, 3.73, 15.76], [3.81, 5.94, 16.5], [0.66, 6.98, 16.53], [1.23, 0.14, 16.83], [1.86, 2.08, 16.91], [2.51, 9.67, 17.12], [5.02, 9.62, 17.23], [2.51, 4.47, 17.34], [5.02, 4.41, 17.45], [4.37, 0.75, 17.67], [3.75, 2.69, 17.75], [3.18, 7.11, 18.05], [1.29, 8.15, 18.07], [3.75, 10.35, 18.81], [1.86, 0.14, 18.84], [1.29, 4.56, 19.14], [0.66, 6.49, 19.22], [0.01, 2.84, 19.43], [2.53, 2.78, 19.54], [0.01, 8.88, 19.65], [2.54, 8.82, 19.72], [3.18, 5.15, 19.98], [3.8, 7.08, 20.03], [4.41, 0.27, 20.39], [1.24, 1.29, 20.43], [3.81, 3.48, 21.11], [0.64, 4.57, 21.15], [1.24, 9.0, 21.38], [1.98, 10.88, 21.43], [2.5, 7.27, 21.67], [5.01, 7.25, 21.82], [2.5, 2.11, 22.01], [0.02, 1.97, 22.19], [4.56, 9.72, 22.5], [3.73, 0.36, 22.5], [3.13, 4.68, 22.63], [1.24, 5.77, 22.68], [3.72, 7.95, 23.37], [1.88, 8.94, 23.37], [1.27, 2.13, 23.96], [0.61, 4.13, 23.9], [4.94, 0.58, 24.44], [2.3, 0.34, 23.9], [4.98, 6.52, 24.25], [2.49, 6.5, 24.22], [3.15, 2.9, 24.8], [3.73, 4.85, 24.53], [4.12, 9.14, 25.02], [1.04, 10.12, 24.71], [1.17, 2.86, 43.44], [2.03, 11.19, 43.35], [2.82, 1.85, 43.04], [0.65, 10.14, 42.94], [4.42, 0.5, 42.48], [3.9, 3.51, 42.33], [3.09, 10.65, 41.62], [0.37, 2.07, 41.62], [1.3, 4.27, 41.23], [2.24, 1.37, 41.13], [3.68, 10.77, 39.87], [4.62, 2.29, 39.73], [0.44, 9.89, 39.4], [2.94, 1.52, 39.45], [1.98, 2.95, 38.74], [1.41, 0.3, 38.64], [0.45, 1.73, 37.9], [2.95, 10.24, 37.89], [3.82, 0.93, 37.65], [4.8, 3.77, 37.44], [1.11, 1.86, 36.18], [2.09, 10.33, 35.97], [2.96, 1.02, 35.72], [0.43, 3.91, 35.72], [4.5, 10.96, 34.97], [3.93, 2.68, 34.87], [2.97, 4.11, 34.13], [0.43, 1.37, 34.12], [1.3, 3.31, 33.88], [2.28, 0.52, 33.67], [3.63, 4.24, 32.41], [4.61, 1.45, 32.2], [0.44, 3.4, 31.95], [2.94, 0.66, 31.95], [1.97, 2.05, 31.2], [1.39, 10.73, 31.12], [0.41, 0.9, 30.41], [2.89, 3.73, 30.34], [3.79, 0.1, 30.14], [4.73, 2.9, 29.94], [1.04, 1.08, 28.67], [2.01, 3.7, 28.45], [2.81, 0.16, 28.28], [0.29, 3.01, 28.19], [4.55, 10.06, 27.55], [3.8, 1.79, 27.49], [2.75, 3.12, 26.67], [0.23, 0.56, 26.78], [1.12, 2.35, 26.22], [2.06, 10.78, 26.34], [1.17, 8.48, 43.44], [2.03, 5.57, 43.35], [2.82, 7.47, 43.04], [0.65, 4.51, 42.94], [4.42, 6.13, 42.48], [3.9, 9.13, 42.33], [3.09, 5.02, 41.62], [0.37, 7.69, 41.62], [1.3, 9.89, 41.23], [2.24, 6.99, 41.13], [3.68, 5.14, 39.87], [4.62, 7.92, 39.73], [0.44, 4.27, 39.4], [2.94, 7.14, 39.45], [1.98, 8.58, 38.74], [1.41, 5.93, 38.64], [0.45, 7.35, 37.9], [2.95, 4.62, 37.89], [3.82, 6.56, 37.65], [4.8, 9.39, 37.44], [1.11, 7.49, 36.18], [2.09, 4.7, 35.97], [2.96, 6.64, 35.72], [0.43, 9.53, 35.72], [4.5, 5.33, 34.97], [3.93, 8.31, 34.87], [2.97, 9.73, 34.13], [0.43, 6.99, 34.12], [1.3, 8.93, 33.88], [2.28, 6.14, 33.67], [3.63, 9.86, 32.41], [4.61, 7.08, 32.2], [0.44, 9.02, 31.95], [2.94, 6.28, 31.95], [1.99, 7.68, 31.21], [1.42, 5.11, 31.1], [0.46, 6.52, 30.32], [3.01, 9.3, 30.4], [3.84, 5.73, 30.05], [4.84, 8.44, 29.89], [1.22, 6.68, 28.6], [2.18, 9.33, 28.54], [3.12, 5.81, 28.07], [0.55, 8.52, 28.18], [4.51, 4.3, 27.21], [4.04, 7.49, 27.26], [3.18, 9.03, 26.67], [1.08, 6.43, 25.94], [1.45, 8.37, 26.21], [2.43, 5.0, 26.2]], "largest_force_eV_per_A": 0.053}, "run_times": ["structure search with the learned potential PET-MAD and D3 (196 atoms): 619 s on 16 vCPUs (AMD EPYC).", "r²SCAN+rVV10 potentials and edges of a bulk crystal in our DFT code, 2 runs (10 to 24 atoms): 12 to 14 s each on 16 vCPUs (AMD EPYC, Intel Xeon).", "HSE06 band edges of a bulk crystal in our DFT code (24 atoms): 25 s on 60 vCPUs (AMD EPYC).", "HSE06 band edges of a bulk crystal in our DFT code (10 atoms): 20 s on 16 vCPUs (AMD EPYC).", "r²SCAN+rVV10 relaxation of a slab in our DFT code, 3 runs (96 to 196 atoms): 165 to 3,199 s each on 16 vCPUs (AMD EPYC, Intel Xeon).", "r²SCAN+rVV10 single point of a slab in our DFT code, 3 runs (96 to 196 atoms): 57 to 432 s each on 16 vCPUs (AMD EPYC, Intel Xeon)."]}